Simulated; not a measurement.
{"reaction": "Nb(CH3O)5 + N2H4 → Nb(NH2NH)(CH3O)4 + CH3OH", "what": "Protolysis in the gas: the NH2NH of N2H4 takes the place of CH3O on Nb, and that leaves with its H.", "about": "One reaction of two uncharged molecules in the gas. The first is a precursor for atomic layer or chemical vapour deposition, a fragment of one or the product of its earlier exchanges, and the other a co-reactant, etchant, by-product or radical that it may meet. Such reactions run where doses overlap, and are only analogues of those on a surface. The reaction was listed by rule, so the same pair may react faster in another way, and its molecules may never have been made. Each is taken as a monomer, though some, such as BH3 and many of Al's, dimerise. Formulas show which atoms are joined, and no multiple bonds.", "method": {"program": "PySCF 2.15.1, in Gaussian basis sets with density fitting. Elements beyond Kr have scalar-relativistic core potentials, and lighter ones no relativity.", "search": "The learned potential OrbMol-v2 searched each molecule's shapes, conformers and spins. It sought the path from random guesses with the bonds half made, and by drawing the free molecules together, and followed each saddle down on both sides. Isomers of one complex are taken to interconvert freely.", "structures": "The lowest few forms of each molecule and the lowest path's saddles were relaxed in ωB97X-D3(BJ), in def2-TZVP with def2-SVP on C and H. So were that path's intermediates, and the reactants' complex and the deepest one where the potential binds them by over 34 kJ/mol, in one whole spin. That functional also gave the harmonic vibrations (by finite differences), the dipoles, the Mayer bond orders and the Hirshfeld charges, whose free atoms are spherical, spin-restricted Hartree–Fock ones.", "energies": "Single points on those structures in def2-TZVPD, with no counterpoise correction. ωB97M-V is the main method, and each molecule has the spin that is lowest in it. Open shells are unrestricted, and so is a singlet saddle, pair's complex or molecule with a partly filled d shell, where ωB97X-D3(BJ) finds that lower. Those states were tested for stability only in that functional, from which the others start. The d⁰ molecules of Cr, Ru and Os were tested too, unless a doubt says otherwise, but are taken as open shells only where all four functionals prefer that by 8 kJ/mol or more, since exact exchange favours it. Other singlet molecules are restricted and untested. r²SCAN has no exact exchange, and usually puts barriers too low. Spin–orbit coupling is left out, but for the levels of free O, OH and halogen atoms, which are from separate first-order PBE0 runs in our DFT code.", "thermal_terms": "Ideal gases at 1 bar, of rigid rotors with unscaled harmonic vibrations, each in one conformer. The entropy of modes under about 100 cm⁻¹ is damped by Grimme's formula. All the methods share these terms.", "rates": "Transition-state theory from the free reactants over each saddle, with Eckart's tunnelling. That is in series with their meeting, as hard spheres 5 Å across, and with the products' parting, by detailed balance with such a meeting (or for a single product, with its falling apart at kT/h). They're forward rates, in the limit of high pressure, with any complex in a steady state. An error of 10 kJ/mol changes one eightfold at 300 °C. The shared entropies' error can be tenfold too, and isn't in the spread."}, "known_errors": ["Against measurements on small molecules, ωB97M-V missed three of our five marks. Its reaction enthalpies are off by 7 kJ/mol on average (8%) in 27 cases with no transition metal, which passed, and by 20 (24%) in 14 with one, which missed. Its 16 rates of abstraction are off threefold on average, which passed. Its 12 other rates are off twentyfold, and their changes between like cases by 106%, which missed. The worst are its only two of transition metals: Ti(NMe2)4 with NH3 is ten million times too slow, for no known reason, and Fe(CO)4 with H2, which changes spin, 20,000 times too fast. Its 20 activation energies are off by 7 kJ/mol (42%), which missed. In that order CCSD(T), which lacks that Ti case, is off by 6%, 16%, elevenfold, eightfold and 21%. Four more cases have no calculated rate. Nearly all the rates are of silanes and germanes, and none is of Mo, W, Ru, Rh or Ir, nor of an exchange between centres, a silylation, an addition to an oxo or a transfer of O.", "In 47 random cases with a rate, most of them small, a separate search from other random starts gave one over ten times higher in 1 (2%), by 300,000 times, and over ten times lower in 2.", "DFT refines only the potential's lowest saddle for a stage, unless that fails. "], "molecules": {"Nb(CH3O)5": {"spin": "singlet", "reacting_bonds": ["Nb–O 1.90 Å, order 0.96"], "charges_e": ["Nb +1.00"], "dipole_D": 1.19, "symmetry_number": 1}, "N2H4": {"spin": "singlet", "reacting_bonds": ["H–N 1.02 Å, order 0.99"], "dipole_D": 2.04, "symmetry_number": 2}, "Nb(NH2NH)(CH3O)4": {"spin": "singlet", "reacting_bonds": ["Nb–N 2.00 Å, order 0.81; summed over that group's 2 donor atoms, 1.21"], "charges_e": ["Nb +0.93"], "dipole_D": 2.36, "symmetry_number": 1}, "CH3OH": {"spin": "singlet", "reacting_bonds": ["H–O 0.96 Å, order 0.98"], "dipole_D": 1.78, "symmetry_number": 1}}, "reaction_enthalpy_at_298_K_kJ_mol": {"ωB97M-V": 26.8, "PW6B95-D3(BJ)": 25.0, "PBE0-D3(BJ)": 24.7, "r²SCAN-D4": 27.4, "range": "2.7 kJ/mol, 10% of their mean size", "signs": "agree"}, "of_which_zero_point_kJ_mol": -1.4, "reaction_entropy_at_298_K_J_mol_K": -11.0, "ωB97M-V_reaction_free_energy_at_1_bar_kJ_mol": {"100 °C": 30.4, "200 °C": 30.7, "300 °C": 30.8, "400 °C": 30.7}, "paths": [{"whole_spin": "singlet", "tries": 200, "path": "The lowest found. A lower one may exist.", "stages": [{"saddle_between": "the reactants' complex and the products' complex, by descents on the potential, whose saddle is like this one", "imaginary_mode_cm-1": "733i", "enthalpy_over_the_free_reactants_at_298_K_kJ_mol": {"ωB97M-V": 10.1, "PW6B95-D3(BJ)": 15.4, "PBE0-D3(BJ)": 6.9, "r²SCAN-D4": 1.0, "range": "14.4 kJ/mol, 172% of their mean size", "signs": "too near zero to tell"}, "of_which_zero_point_kJ_mol": -4.0, "entropy_at_298_K_J_mol_K": -185.2, "parting": ["Nb–O 2.29 Å, order 0.46", "H–N 1.38 Å, order 0.34"], "forming": ["Nb–N 2.18 Å, order 0.71; summed over that group's 2 donor atoms, 0.75", "H–O 1.14 Å, order 0.59"], "charge_on_the_first_reactants_atoms_e": 0.03, "structure_Å": "Nb 0.00 0.00 0.00; C -1.81 2.53 -0.54; H -1.11 2.91 -1.31; H -2.80 2.36 -1.01; H -1.94 3.30 0.24; O -1.34 1.34 0.02; C 1.87 1.04 -2.51; H 2.64 1.27 -1.76; H 1.95 1.76 -3.34; H 2.07 0.03 -2.90; O 0.59 1.11 -1.91; C 1.50 2.50 0.88; H 2.39 2.73 1.49; H 0.63 3.01 1.33; H 1.66 2.91 -0.13; O 1.30 1.12 0.84; C 2.75 -1.43 -0.43; H 3.24 -0.54 0.01; H 3.02 -2.31 0.18; H 3.14 -1.59 -1.45; O 1.36 -1.27 -0.44; C -0.55 -2.38 1.86; H -1.47 -2.98 1.80; H -0.26 -2.27 2.92; H 0.26 -2.89 1.31; O -0.78 -1.11 1.30; N -2.37 -0.62 -2.04; H -2.55 0.21 -2.60; H -2.83 -0.47 -1.15; N -0.96 -0.72 -1.82; H -0.66 -1.65 -2.09; H -0.13 0.30 -2.24"}], "lowest_complexes_found": [{"what": "the reactants' complex", "enthalpy_over_the_free_reactants_at_298_K_kJ_mol": {"ωB97M-V": -73.1, "PW6B95-D3(BJ)": -65.9, "PBE0-D3(BJ)": -68.9, "r²SCAN-D4": -73.3, "range": "7.4 kJ/mol, 11% of their mean size", "signs": "agree"}, "entropy_at_298_K_J_mol_K": -177.3, "parting": ["Nb–O 1.99 Å, order 0.81", "H–N 1.02 Å, order 0.97"], "forming": ["Nb–N 2.41 Å, order 0.40; summed over that group's 2 donor atoms, 0.42", "H–O 2.02 Å, order 0.03"], "charge_on_the_first_reactants_atoms_e": -0.17}]}], "rates": {"°C": [100, 200, 300, 400], "log10_rate_constant_cm3_per_molecule_and_s": {"ωB97M-V": [-17.5, -17.0, -16.6, -16.3], "PW6B95-D3(BJ)": [-18.2, -17.6, -17.1, -16.7], "PBE0-D3(BJ)": [-17.0, -16.6, -16.3, -16.0], "r²SCAN-D4": [-16.2, -16.0, -15.8, -15.6], "range": [2.0, 1.6, 1.3, 1.1]}, "ωB97M-V_log10_chance_per_collision": [-8.1, -7.6, -7.3, -7.0], "ωB97M-V_limited_at_300_°C_by": "a saddle", "ωB97M-V_tunnelling_factor_at_the_highest_saddle": [1.0, 1.0, 1.0, 1.0]}, "run_times": ["search over shapes, conformers and spins, with the learned potential OrbMol-v2, 2 runs (26 atoms): 207 to 255 s each on 16 vCPUs (AMD EPYC).", "ωB97X-D3(BJ) relaxations and vibrations, and single points in four functionals, in PySCF, 2 runs (26 atoms): 2,175 to 3,624 s each on 16 vCPUs (AMD EPYC, Intel Xeon).", "search over shapes, conformers and spins, with the learned potential OrbMol-v2, 2 runs (6 atoms): 12 to 16 s each on 4 vCPUs (AMD EPYC).", "ωB97X-D3(BJ) relaxations and vibrations, and single points in four functionals, in PySCF, 2 runs (6 atoms): 31 to 35 s each on 4 vCPUs (AMD EPYC).", "search for a reaction's path, with the learned potential OrbMol-v2, 2 runs (32 atoms): 1,264 to 1,676 s each on 16 vCPUs (AMD EPYC, Intel Xeon).", "ωB97X-D3(BJ) saddle search and vibrations, and single points in four functionals, in PySCF (32 atoms): 6,247 s on 16 vCPUs (AMD EPYC).", "ωB97X-D3(BJ) relaxation of a complex, its vibrations, and single points in four functionals, in PySCF (32 atoms): 6,963 s on 16 vCPUs (AMD EPYC)."]}